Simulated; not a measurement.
{"series": "Adsorption of O3 on fluorinated SiO₂", "what_changes": "its form and face", "about": "These values are gathered from the members' own records, and the series may have further members that aren't given here. A pair of members is compared in the methods that have both. The methods disagree on it if two put it in opposite orders, each by more than any stated margin, and it's otherwise too close to tell if one is within that margin. Signs are counted likewise. A percentage is null where the mean size is within the margin. Agreement between methods doesn't show that they're right.", "quantities": [{"quantity": "adsorption energy, in eV", "methods_and_checks": ["Plane-wave PAW DFT, with one adsorbate in a periodic slab's cell. A learned potential proposed the poses, r²SCAN+rVV10 relaxed the best, and the other functionals took its lowest structure, which they relaxed again on metals and left as it was elsewhere, so another form may be lower in them. Each value is for the lowest structure found in which the adsorbate stays whole, counted from the clean slab and the free adsorbate, and is negative for binding. A member that reacted in every start, or in effect in its lowest structure, is missing. Reactions weren't searched for and no barrier was calculated, so a member with no remark on a lower product may be only metastable too. Members can also differ in their cell, as each one's coverage shows, and unlike surfaces in their slab's thickness and in how fully they're ended."], "members": [{"member": "α-quartz SiO₂(0001) with 9.7 F per nm²", "note": "0.7 per nm²; no bond to the surface; its class is unchecked against measurements", "r²SCAN+rVV10": -0.24, "rev-vdW-DF2": -0.15, "RPBE-D3": -0.11, "HSE06-D3": -0.14, "ωB97M-V": -0.2}, {"member": "α-cristobalite SiO₂(101) with 4.9 F per nm²", "note": "0.6 per nm²; no bond to the surface; its class is unchecked against measurements", "r²SCAN+rVV10": -0.29, "rev-vdW-DF2": -0.2, "RPBE-D3": -0.15, "HSE06-D3": -0.18, "ωB97M-V": -0.26}, {"member": "amorphous SiO₂ with 4.1 F per nm²", "note": "0.7 per nm²; no bond to the surface, reaching below the outermost atoms; counted from a metastable form of the clean slab; its class is unchecked against measurements", "r²SCAN+rVV10": -0.38, "rev-vdW-DF2": -0.29, "RPBE-D3": -0.2, "HSE06-D3": -0.25, "ωB97M-V": -0.34}], "agreement": {"margin": 0.05, "all methods": {"on_each_member's_sign": {"agree": 3, "disagree": 0}, "on_each_pair's_order": {"agree": 1, "disagree": 0, "too_close_to_tell": 2}}, "rev-vdW-DF2 against r²SCAN+rVV10": {"on_each_member's_sign": {"agree": 3, "disagree": 0}, "on_each_pair's_order": {"agree": 2, "disagree": 0, "too_close_to_tell": 1}, "mean_difference": 0.09, "mean_absolute_difference_as_percent_of_the_mean_size": 29.7, "mean_absolute_difference_in_changes_between_members_as_percent_of_their_mean_size": 0.0}, "RPBE-D3 against r²SCAN+rVV10": {"on_each_member's_sign": {"agree": 3, "disagree": 0}, "on_each_pair's_order": {"agree": 1, "disagree": 0, "too_close_to_tell": 2}, "mean_difference": 0.15, "mean_absolute_difference_as_percent_of_the_mean_size": 49.5, "mean_absolute_difference_in_changes_between_members_as_percent_of_their_mean_size": 35.7}, "HSE06-D3 against r²SCAN+rVV10": {"on_each_member's_sign": {"agree": 3, "disagree": 0}, "on_each_pair's_order": {"agree": 2, "disagree": 0, "too_close_to_tell": 1}, "mean_difference": 0.113, "mean_absolute_difference_as_percent_of_the_mean_size": 37.4, "mean_absolute_difference_in_changes_between_members_as_percent_of_their_mean_size": 21.4}, "ωB97M-V against r²SCAN+rVV10": {"on_each_member's_sign": {"agree": 3, "disagree": 0}, "on_each_pair's_order": {"agree": 2, "disagree": 0, "too_close_to_tell": 1}, "mean_difference": 0.0367, "mean_absolute_difference_as_percent_of_the_mean_size": 12.1, "mean_absolute_difference_in_changes_between_members_as_percent_of_their_mean_size": 7.1}}}]}